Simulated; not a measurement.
{"material": "P2/c GdTaO₄(001) on F-43m BeSe(110)", "family": "junctions of semiconductors and insulators", "design": {"substrate": "BeSe", "film": "GdTaO4", "fit": 1}, "method": "One abrupt interface between two stoichiometric slabs in vacuum, at 0 K, with the film strained to the substrate. Indices are on the axes of each space group's standard setting. Each crystal was relaxed beforehand in r²SCAN+rVV10 in VASP. The learned potential PET-MAD ranked its faces and endings, and with D3 chose the arrangement, and but for magnetic metals and some other magnets set the film's thinning and inner displacements and each slab's far face, which DFT holds as they are. r²SCAN+rVV10 in our DFT code (PAW, 480 eV, dipole correction) relaxed up to 6 Å on each side of the interface, and the same atoms of each slab alone, for up to three pairs of endings. The values are those of the pair with the highest work of separation less the cost of its two cuts, which is the potential's less what the bare slabs gain in DFT. Band edges are those of the unstrained bulk crystals in HSE06, plus any spin–orbit shift from r²SCAN in VASP, lined up by the atoms' potentials in each slab's middle, and followed to the interface along any field there.", "check_against_measurements": {"summary": "The valence offsets were compared with published measurements on 103 pairs, whatever face was measured, and the conduction offsets on 40, many of them derived from measured gaps. They were 0.91 and 0.93 eV off (root mean square). Half of the valence offsets were within 0.38 eV, but 19 missed by over 1 eV, and the worst by 3.9 eV. Sorted afterwards, those with a face that is said to be made neutral by a partly filled plane, or with a warning of a field, did no better than predicting no change, and those with a gap of over 6 eV were about 1.2 eV off. The work and the dipole are unchecked. About a fifth of the library was added after this comparison: most of its magnets, ordered alloys and semimetals, every crystal of over 24 atoms, and those with Pr, Nd or a noble gas.", "properties": {"valence offset": {"bar": "missed, with a mean error in a change of 0.92 eV, against a bar of 0.35 and 1.76 for predicting no change", "least_change_taken_as_resolved": "0.95 eV"}, "conduction offset": {"bar": "missed, with a mean error in a change of 0.70 eV, against a bar of 0.35 and 1.42 for predicting no change", "least_change_taken_as_resolved": "0.95 eV"}}}, "known_limit": "Where our DFT code holds a lanthanide's 4f shell in the core, it uses pslibrary's PAW files with an added f projector. That projector was set by agreement with VASP, so a repeat in VASP isn't wholly independent. Our DFT code often warns that a k-mesh, which is shifted off Γ, lacks the crystal's symmetry. For 107 bulk crystals with that warning, the HSE06 gaps were within 0.1 eV of VASP's. Its effect on the slabs is untested.", "warnings": ["The 4f electrons of Gd are held in the core, as for a trivalent atom, by pslibrary's PAW files with an added f projector that was set by agreement with VASP.", "Nothing tests how far the two crystals would react in time, or whether this interface could be grown. Other faces, endings or oxygen contents can give very different values."], "caution": "Some of these results are doubtful; see the notes after them.", "substrate": {"formula": "BeSe", "space_group": "F-43m", "lattice_lengths_A": [5.156, 5.156, 5.156], "face": "(110)", "cells_in_the_ending": 1, "outer_planes_before_relaxing": "BeSe, BeSe at 1.8 Å", "on_the_relaxed_bare_face": "each element's outermost atom lies at a depth of 0.0 Å for Se and 0.5 Å for Be", "hse06_gap_eV": 3.34, "r2scan_rvv10_gap_without_spin_orbit_coupling_eV": 3.06, "spin_orbit_coupling_included": true, "bare_ionisation_energy_eV": 6.39, "bare_electron_affinity_eV": 3.05}, "film": {"formula": "GdTaO4", "space_group": "P2/c", "lattice_lengths_A": [5.141, 5.462, 5.326], "face": "(001)", "cells_in_the_ending": 1, "outer_planes_before_relaxing": "O, O at 0.5 Å, GdTa at 1.3 Å, O at 2.1 Å (the cut goes through a plane of O₂, and leaves it partly filled, with O)", "on_the_relaxed_bare_face": "each element's outermost atom lies at a depth of 0.0 Å for O, 1.1 Å for Gd and 1.1 Å for Ta", "note": "The lattice lengths are the unstrained crystal's, and the bare levels the strained film's.", "hse06_gap_eV": 5.6, "r2scan_rvv10_gap_without_spin_orbit_coupling_eV": 4.54, "spin_orbit_coupling_included": true, "bare_ionisation_energy_eV": 8.44, "bare_electron_affinity_eV": 2.84}, "fit": "2 cells of GdTaO₄(001) on 3 of BeSe(110), with [100] along [001], in 56.4 Å² and 144 atoms; the film is strained by +0.3% and +0.1% in the plane and +0.0% along its normal", "values": {"valence_offset_eV": -3.83, "conduction_offset_eV": -1.56, "work_of_separation_J_per_m2": 1.1, "shortest_distance_across_A": 1.61, "interface_dipole_eV": -1.77, "alignment": "staggered (type II), with the lower conduction edge in GdTaO₄ and the higher valence edge in BeSe"}, "standard_errors": {}, "definitions": {"valence_offset_eV": "The film's valence edge less the substrate's.", "conduction_offset_eV": "The film's conduction edge less the substrate's.", "work_of_separation_J_per_m2": "The energy to part the interface into two relaxed slabs, with the film still strained.", "shortest_distance_across_A": "The shortest distance between an atom of the substrate and one of the film.", "interface_dipole_eV": "How far joining raises the film's levels against the substrate's, from where a common vacuum level puts them."}, "search": ["the learned potential PET-MAD, with D3's dispersion, relaxed 32 placings, and has a work of separation of 1.25 J/m² for this one", "BeSe ends, before relaxing and in one cell of its face, in BeSe, BeSe at 1.8 Å", "GdTaO₄ ends, before relaxing and in one cell of its face, in O, O at 0.5 Å, GdTa at 1.3 Å, O at 2.1 Å (the cut goes through a plane of O₂, and leaves it partly filled, with O)", "the potential has no spin, and was given Y in place of Gd"], "other_endings": [], "bonding": "shortest distance across 1.61 Å (O–Be, the film's atom first); contacts within 1.17 times their covalent radii and 0.7 Å of both atoms' shortest: O–Be 5.3 per nm² at 1.61–1.68 Å, Gd–Se 5.3 per nm² at 2.76–3.29 Å", "structure": {"cell_A": [[0.0, 5.156, 0.0], [-10.936, 0.0, 0.0], [0.0, 0.0, 50.4]], "symbols": "Be Se Be Se Be Se Be Se Be Se Be Se Be Se Be Se Be Se Be Se Be Se Be Se Be Se Be Se Be Se Be Se Be Se Be Se Be Se Be Se Be Se Be Se Be Se Be Se Be Se Be Se Be Se Be Se Be Se Be Se O O Gd Ta O O O O Gd Ta O O O O Gd Ta O O O O Gd Ta O O O O Gd Ta O O O O Gd Ta O O O O Gd Ta O O O O Gd Ta O O O O Gd Ta O O O O Gd Ta O O O O Gd Ta O O O O Gd Ta O O O O Gd Ta O O O O Gd Ta O O", "substrate_atoms": 60, "positions_from_the_learned_potential_A": [[-5.47, 2.21, 7.82], [-7.29, 1.21, 7.27], [-7.29, 0.01, 9.15], [-5.47, 3.87, 9.21], [-5.47, 2.57, 11.04], [-7.29, 1.28, 11.02], [-7.29, 0.0, 12.84], [-5.47, 3.87, 12.84], [-5.47, 2.58, 14.66], [-7.29, 1.29, 14.66], [-7.29, 0.0, 16.49], [-5.47, 3.87, 16.49], [-5.47, 2.58, 18.31], [-7.29, 1.29, 18.31], [-7.29, 5.12, 20.1], [-5.47, 3.88, 20.08], [-5.5, 2.54, 21.85], [-7.27, 1.21, 21.89], [-7.18, 5.08, 23.75], [-5.48, 3.62, 23.71], [-1.82, 2.21, 7.82], [-3.64, 1.21, 7.27], [-3.64, 0.01, 9.15], [-1.82, 3.87, 9.21], [-1.82, 2.57, 11.04], [-3.64, 1.28, 11.02], [-3.65, 0.0, 12.84], [-1.82, 3.87, 12.84], [-1.82, 2.58, 14.66], [-3.65, 1.29, 14.66], [-3.65, 0.0, 16.49], [-1.82, 3.87, 16.49], [-1.82, 2.58, 18.31], [-3.65, 1.29, 18.31], [-3.63, 0.0, 20.15], [-1.82, 3.86, 20.14], [-1.85, 2.64, 22.04], [-3.68, 1.33, 21.94], [-3.92, 0.05, 23.74], [-1.89, 4.18, 23.67], [-9.11, 2.21, 7.82], [-10.93, 1.21, 7.27], [-10.93, 0.01, 9.15], [-9.11, 3.87, 9.21], [-9.11, 2.57, 11.04], [-10.94, 1.28, 11.02], [-10.94, 0.0, 12.84], [-9.11, 3.87, 12.84], [-9.11, 2.58, 14.66], [-10.94, 1.29, 14.66], [-10.94, 0.0, 16.49], [-9.11, 3.87, 16.49], [-9.11, 2.58, 18.31], [-10.94, 1.29, 18.31], [-0.02, 0.02, 20.17], [-9.12, 3.86, 20.1], [-9.07, 2.49, 21.86], [-10.93, 1.32, 22.0], [-10.77, 5.11, 23.83], [-9.03, 3.73, 23.65], [-1.99, 3.99, 43.13], [-10.52, 0.84, 42.93], [-3.43, 2.34, 42.02], [-0.78, 4.89, 42.08], [-10.58, 3.56, 41.33], [-1.74, 1.06, 40.98], [-2.27, 3.74, 40.53], [-4.3, 1.13, 40.25], [-0.56, 2.54, 39.45], [-3.09, 5.09, 39.43], [-4.33, 3.94, 38.64], [-2.3, 1.3, 38.22], [-1.71, 4.08, 38.03], [-10.63, 1.44, 37.61], [-3.46, 2.82, 36.82], [-0.93, 0.29, 36.83], [-10.7, 4.2, 36.05], [-1.61, 1.59, 35.53], [-2.38, 4.39, 35.46], [-4.23, 1.78, 34.94], [-0.54, 3.17, 34.17], [-3.06, 0.54, 34.16], [-4.3, 4.54, 33.38], [-2.31, 1.91, 32.89], [-1.69, 4.7, 32.81], [-10.63, 2.06, 32.32], [-3.46, 3.44, 31.53], [-0.93, 0.91, 31.54], [-10.7, 4.82, 30.76], [-1.7, 2.2, 30.29], [-2.4, 4.97, 30.11], [-4.3, 2.33, 29.65], [-0.54, 3.76, 28.93], [-3.08, 1.15, 28.88], [-4.41, 0.13, 27.87], [-2.19, 2.49, 27.85], [-1.69, 0.01, 27.49], [-10.6, 2.91, 26.98], [-3.18, 3.71, 26.16], [-0.66, 1.37, 26.47], [-10.46, 0.45, 25.3], [-1.97, 1.9, 25.39], [-7.46, 3.99, 43.13], [-5.05, 0.84, 42.93], [-8.9, 2.34, 42.02], [-6.25, 4.89, 42.08], [-5.11, 3.56, 41.33], [-7.21, 1.06, 40.98], [-7.74, 3.74, 40.53], [-9.77, 1.13, 40.25], [-6.02, 2.54, 39.45], [-8.56, 5.09, 39.43], [-9.8, 3.94, 38.64], [-7.77, 1.3, 38.22], [-7.17, 4.08, 38.03], [-5.16, 1.44, 37.61], [-8.92, 2.82, 36.82], [-6.4, 0.29, 36.83], [-5.23, 4.2, 36.05], [-7.08, 1.59, 35.53], [-7.85, 4.39, 35.46], [-9.7, 1.78, 34.94], [-6.01, 3.17, 34.17], [-8.53, 0.54, 34.16], [-9.77, 4.54, 33.38], [-7.78, 1.91, 32.89], [-7.16, 4.7, 32.81], [-5.16, 2.06, 32.32], [-8.92, 3.44, 31.53], [-6.4, 0.91, 31.54], [-5.23, 4.82, 30.76], [-7.14, 2.26, 30.28], [-7.85, 5.05, 30.15], [-9.76, 2.39, 29.69], [-6.03, 3.72, 28.91], [-8.49, 1.29, 28.88], [-9.81, 0.24, 27.97], [-7.78, 2.62, 27.7], [-7.02, 0.12, 27.63], [-5.15, 2.72, 26.91], [-8.78, 4.2, 26.36], [-5.72, 1.02, 26.39], [-4.3, 0.47, 25.28], [-7.12, 0.68, 25.14]], "relaxed_positions_A": [[-5.47, 2.21, 7.82], [-7.29, 1.21, 7.27], [-7.29, 0.01, 9.15], [-5.47, 3.87, 9.21], [-5.47, 2.57, 11.04], [-7.29, 1.28, 11.02], [-7.29, 0.0, 12.84], [-5.47, 3.87, 12.84], [-5.47, 2.58, 14.66], [-7.29, 1.29, 14.66], [-7.29, 0.0, 16.49], [-5.47, 3.87, 16.49], [-5.47, 2.58, 18.31], [-7.29, 1.29, 18.31], [-7.28, 5.13, 20.1], [-5.46, 3.88, 20.1], [-5.49, 2.56, 21.87], [-7.26, 1.22, 21.91], [-7.18, 5.11, 23.76], [-5.46, 3.63, 23.76], [-1.82, 2.21, 7.82], [-3.64, 1.21, 7.27], [-3.64, 0.01, 9.15], [-1.82, 3.87, 9.21], [-1.82, 2.57, 11.04], [-3.64, 1.28, 11.02], [-3.65, 0.0, 12.84], [-1.82, 3.87, 12.84], [-1.82, 2.58, 14.66], [-3.65, 1.29, 14.66], [-3.65, 0.0, 16.49], [-1.82, 3.87, 16.49], [-1.82, 2.58, 18.31], [-3.65, 1.29, 18.31], [-3.63, 0.01, 20.14], [-1.82, 3.87, 20.15], [-1.84, 2.65, 22.03], [-3.67, 1.34, 21.95], [-3.89, 0.09, 23.75], [-1.87, 4.18, 23.69], [-9.11, 2.21, 7.82], [-10.93, 1.21, 7.27], [-10.93, 0.01, 9.15], [-9.11, 3.87, 9.21], [-9.11, 2.57, 11.04], [-10.94, 1.28, 11.02], [-10.94, 0.0, 12.84], [-9.11, 3.87, 12.84], [-9.11, 2.58, 14.66], [-10.94, 1.29, 14.66], [-10.94, 0.0, 16.49], [-9.11, 3.87, 16.49], [-9.11, 2.58, 18.31], [-10.94, 1.29, 18.31], [-0.01, 0.02, 20.16], [-9.12, 3.87, 20.11], [-9.06, 2.5, 21.85], [-10.92, 1.33, 22.01], [-10.76, 5.13, 23.83], [-9.02, 3.74, 23.65], [-2.0, 3.97, 43.2], [-10.53, 0.83, 43.01], [-3.45, 2.32, 42.09], [-0.79, 4.88, 42.15], [-10.59, 3.54, 41.41], [-1.75, 1.04, 41.06], [-2.29, 3.73, 40.61], [-4.32, 1.12, 40.32], [-0.57, 2.53, 39.53], [-3.11, 5.07, 39.51], [-4.34, 3.93, 38.72], [-2.32, 1.29, 38.29], [-1.72, 4.06, 38.11], [-10.64, 1.42, 37.68], [-3.47, 2.8, 36.89], [-0.95, 0.27, 36.9], [-10.72, 4.18, 36.12], [-1.63, 1.58, 35.6], [-2.39, 4.37, 35.53], [-4.24, 1.76, 35.02], [-0.56, 3.15, 34.25], [-3.07, 0.52, 34.24], [-4.32, 4.53, 33.46], [-2.32, 1.89, 32.97], [-1.7, 4.68, 32.88], [-10.64, 2.04, 32.39], [-3.47, 3.42, 31.6], [-0.95, 0.89, 31.61], [-10.72, 4.8, 30.83], [-1.7, 2.18, 30.37], [-2.41, 4.96, 30.18], [-4.31, 2.3, 29.72], [-0.55, 3.75, 28.97], [-3.08, 1.13, 28.93], [-4.42, 0.14, 27.92], [-2.23, 2.49, 27.9], [-1.72, 0.02, 27.54], [-10.62, 2.9, 27.01], [-3.2, 3.68, 26.14], [-0.67, 1.36, 26.5], [-10.46, 0.46, 25.33], [-1.97, 1.89, 25.41], [-7.47, 3.97, 43.2], [-5.06, 0.83, 43.01], [-8.91, 2.32, 42.09], [-6.26, 4.88, 42.15], [-5.13, 3.54, 41.41], [-7.22, 1.04, 41.06], [-7.76, 3.73, 40.61], [-9.79, 1.12, 40.32], [-6.04, 2.53, 39.53], [-8.57, 5.07, 39.51], [-9.81, 3.93, 38.72], [-7.79, 1.29, 38.29], [-7.19, 4.06, 38.11], [-5.18, 1.42, 37.68], [-8.94, 2.8, 36.89], [-6.42, 0.27, 36.9], [-5.25, 4.18, 36.12], [-7.1, 1.58, 35.6], [-7.86, 4.37, 35.53], [-9.71, 1.76, 35.02], [-6.02, 3.15, 34.25], [-8.54, 0.52, 34.24], [-9.79, 4.53, 33.46], [-7.79, 1.89, 32.97], [-7.17, 4.68, 32.88], [-5.18, 2.04, 32.39], [-8.94, 3.42, 31.6], [-6.42, 0.89, 31.61], [-5.25, 4.8, 30.83], [-7.14, 2.24, 30.37], [-7.86, 5.04, 30.23], [-9.78, 2.36, 29.77], [-6.06, 3.72, 28.96], [-8.5, 1.27, 28.94], [-9.83, 0.24, 28.02], [-7.83, 2.64, 27.8], [-7.04, 0.16, 27.68], [-5.21, 2.74, 26.94], [-8.78, 4.21, 26.36], [-5.73, 1.03, 26.4], [-4.29, 0.52, 25.32], [-7.12, 0.71, 25.18]], "largest_force_eV_per_A": 0.053}, "notes_on_the_results": {"warnings": ["GdTaO₄'s bare levels, and so the dipole, are those of its partly filled plane, and may be far from a real surface's. So may the line-up, where the crystals hardly bond.", "The joined cell has rearranged, moving an atom of O in GdTaO₄ by 2.1 Å, and another search could end elsewhere."]}, "run_times": ["structure search with the learned potential PET-MAD and D3 (144 atoms): 309 s on 16 vCPUs (AMD EPYC).", "r²SCAN+rVV10 potentials and edges of a bulk crystal in our DFT code (2 atoms): 5 s on 16 vCPUs (Intel Xeon).", "HSE06 band edges of a bulk crystal in our DFT code (2 atoms): 9 s on 16 vCPUs (AMD EPYC).", "r²SCAN+rVV10 potentials and edges of a bulk crystal in our DFT code (12 atoms): 5 s on 16 vCPUs (AMD EPYC).", "HSE06 band edges of a bulk crystal in our DFT code (12 atoms): 31 s on 16 vCPUs (AMD EPYC).", "r²SCAN+rVV10 relaxation of a slab in our DFT code, 2 runs (84 to 144 atoms): 198 to 1,950 s each on 16 vCPUs (AMD EPYC).", "r²SCAN+rVV10 single point of a slab in our DFT code, 2 runs (84 to 144 atoms): 101 to 342 s each on 16 vCPUs (AMD EPYC, Intel Xeon).", "r²SCAN+rVV10 relaxation of a slab in our DFT code (60 atoms): 46 s on 16 vCPUs (Intel Xeon).", "r²SCAN+rVV10 single point of a slab in our DFT code (60 atoms): 32 s on 16 vCPUs (AMD EPYC)."]}